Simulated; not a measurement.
{"title": "Ordered monolayers of R–NH₂ (R = phenyl) on bare monoclinic HfO₂(-111)", "method": "Plane-wave PAW DFT in VASP 6.6.1, at 0 K with no vibrations. rev-vdW-DF2 relaxed the structures, and r²SCAN+rVV10, optB88-vdW and BEEF-vdW are single points on those. The three vdW-DFs use VASP's recommended PAW datasets at 500 eV, and r²SCAN+rVV10 harder ones at 600 eV. The single points have real-space projectors, a dipole correction and on a metal a finer mesh of k-points than the relaxations. Smearing is Gaussian, of 0.15 eV on a metal and otherwise 0.03, and energies are extrapolated to none. At each density, rigid molecules with extended chains were packed from random starts, the learned potential PET-MAD-S with D3 relaxed and varied the best of those, and DFT relaxed the lowest few. The free molecule is the lowest of up to four conformers, with its chain extended. A second search on the potential began from the lowest arrangements of the heads and their protons that it had found with ethyl tails.", "known_errors": "This kind of calculation missed our marks against measured monolayers, each of which was compared at its measured density, or else at the one with the lowest energy per molecule. For 33 layers the change of work function was off by 0.5 to 0.6 eV (69 to 87%, by the functional), mostly too negative, which is about as poor as guessing one value. Only 8 of those were measured from a clean face, and there rev-vdW-DF2 was off by 0.4 eV (56%). The tilts of 22 were off by 23° (109%), mostly too large. The thicknesses of 13 were off by 18%, and the densities of 18 by 19%, both mostly too small. The energies are unchecked. A second, harder search of 55 random layers found a packing over 0.1 eV lower for 3 of them, by up to 0.3 eV (16%). It moved their changes of work function, which depend strongly on the packing, by about 0.14 eV (12%) on average, and by up to 1.6 eV. Finer k-points moved 16 layers' energies by at most 0.02 eV (0.3% on average). The layer is a perfect crystal with at most three molecules in its cell, on a flat face. So small a cell can space the heads unevenly, which overstates a layer's crowding. A real layer has disordered chains, domains and pinholes, and may rebuild the face, as thiolates do on Cu, Ag and Au by binding adatoms. The search started from the stated form of the head, with acidic protons free to move, so another form may be lower. No barrier to forming the layer, or to its falling apart, was calculated. The energies leave out the entropy that a gas loses on binding, and any solvent, so they don't by themselves say which density forms. ", "face": {"name": "bare monoclinic HfO₂(-111)", "made": "The slab was cut from the bulk crystal, with 3 trilayers, of which the lowest is held. Its back is bare and relaxed. It keeps the lattice constants of r²SCAN+rVV10, and was relaxed again in each layer's own cell."}, "molecule": {"formula": "C₆H₇N", "smiles": "Nc1ccccc1", "R": "phenyl"}, "equation": "R–NH₂ → RNH₂*", "notation": "* marks what is on the face, and a negative energy is downhill from the clean face and the gas. A tilt is from the face's normal, and the thickness runs from the clean face's highest atom to each molecule's highest, both other than H, and is averaged over the cell's molecules. The change of work function is that of the vacuum level over the face, against that under the slab. It leaves out band bending.", "layers": [{"molecules_per_nm²": 4.58, "area_per_molecule_Å²": 21.8, "molecules_in_the_cell": 2, "k_points": "3×3", "energy_of_the_equation_per_molecule_eV": {"rev-vdW-DF2": -1.2, "r²SCAN+rVV10": -1.38, "optB88-vdW": -1.4, "BEEF-vdW": -0.73}, "energy_per_area_in_rev-vdW-DF2_eV_per_nm²": -5.5, "change_of_work_function_eV": {"rev-vdW-DF2": -1.24, "r²SCAN+rVV10": -1.2, "optB88-vdW": -1.24, "BEEF-vdW": -1.16}, "tilt_of_each_tail_degrees": [26, 25], "thickness_Å": 4.9, "each_molecule's_bonds_to_the_face_Å": ["N–Hf 2.39", "N–Hf 2.21"], "packings_relaxed_with_the_potential": 239, "DFT's_other_packings_above_it_eV_per_molecule": [0.02, 0.03, 0.12], "doubts": ["Some of these results are doubtful; see the notes after them."], "notes_on_the_results": {"doubts": ["Protons moved as it relaxed. In each cell the molecules have given 1 to the face, where by the equation they give none. The values are of the relaxed structure."]}}, {"molecules_per_nm²": 2.29, "area_per_molecule_Å²": 43.7, "molecules_in_the_cell": 1, "k_points": "3×3", "energy_of_the_equation_per_molecule_eV": {"rev-vdW-DF2": -1.63, "r²SCAN+rVV10": -1.8, "optB88-vdW": -1.83, "BEEF-vdW": -1.22}, "energy_per_area_in_rev-vdW-DF2_eV_per_nm²": -3.7, "change_of_work_function_eV": {"rev-vdW-DF2": -1.23, "r²SCAN+rVV10": -1.23, "optB88-vdW": -1.24, "BEEF-vdW": -1.21}, "tilt_of_each_tail_degrees": [64], "thickness_Å": 3.1, "each_molecule's_bonds_to_the_face_Å": ["N–Hf 2.41"], "packings_relaxed_with_the_potential": 201, "DFT's_other_packings_above_it_eV_per_molecule": [0.08, 0.12]}], "between_the_densities": {"molecules_per_nm²_with_the_lowest_energy_per_molecule": {"rev-vdW-DF2": 2.29, "r²SCAN+rVV10": 2.29, "optB88-vdW": 2.29, "BEEF-vdW": 2.29}, "one_density_is_within_0.05_eV_of_the_lowest_in_every_method": true, "energy_of_each_added_molecule_eV": {"from 2.29 to 4.58 per nm²": {"rev-vdW-DF2": -0.8, "r²SCAN+rVV10": -1.0, "optB88-vdW": -1.0, "BEEF-vdW": -0.2}}, "note": "An added molecule's energy is a small difference between two layers, which magnifies their errors several times."}, "structure_of_one_layer": {"molecules_per_nm²": 4.58, "cell_Å": [[6.265, 3.678, 0.0], [-5.605, 3.678, 0.0], [0.0, 0.0, 36.0]], "atoms_Å": ["O -3.95 3.17 1.00 held", "O 4.99 4.09 1.45 held", "O -1.22 4.18 1.55 held", "Hf -2.43 2.31 1.90 held", "O 2.56 4.31 1.95 held", "Hf 3.79 2.56 2.16 held", "Hf 0.65 3.77 2.45 held", "O 1.77 1.99 2.14 held", "Hf -5.03 3.99 2.42 held", "O 0.22 5.78 2.94 held", "O -0.57 2.21 3.15 held", "O -3.36 3.06 3.49 held", "O 3.72 2.87 4.13", "O 1.02 3.84 4.50", "O 0.24 0.27 4.73", "Hf -0.11 5.70 5.04", "O -1.37 4.10 5.29", "Hf -0.28 2.24 5.30", "Hf -3.34 3.49 5.50", "O -2.23 1.68 5.52", "Hf 2.76 3.79 5.74", "O 1.79 1.81 6.07", "O 1.62 5.61 6.27", "O 4.53 2.97 6.59", "O -0.28 2.53 7.35", "O -3.04 3.52 7.69", "O 2.42 3.66 7.83", "Hf 1.46 1.68 8.22", "O -5.36 3.76 8.76", "Hf 2.02 5.60 8.54", "Hf 4.49 3.22 8.55", "O 0.00 5.07 8.56", "Hf -1.25 3.50 8.89", "O -2.25 1.52 9.16", "O -2.35 5.39 9.31", "O 0.52 2.69 9.81", "N -1.81 3.38 11.21", "C -1.07 3.56 12.44", "C -0.05 2.67 12.78", "C 0.55 2.76 14.04", "C 0.13 3.72 14.96", "C -0.88 4.62 14.61", "C -1.47 4.54 13.35", "H -2.10 2.39 11.16", "H -2.67 3.93 11.28", "H 0.26 1.90 12.07", "H 1.35 2.06 14.31", "H 0.60 3.78 15.95", "H -1.21 5.38 15.32", "H -2.29 5.22 13.08", "N 1.59 5.14 10.66", "C 2.20 5.13 11.91", "C 1.79 6.03 12.92", "C 2.38 6.03 14.18", "C 3.42 5.15 14.48", "C 3.85 4.26 13.49", "C 3.25 4.23 12.23", "H 1.02 3.46 10.24", "H 0.65 5.54 10.79", "H 0.98 6.74 12.69", "H 2.02 6.74 14.94", "H 3.90 5.16 15.46", "H 4.66 3.56 13.71", "H 3.55 3.49 11.49"]}, "run_times": ["rev-vdW-DF2 relaxation of a molecule in VASP, with the learned potential PET-MAD-S choosing the steps (14 atoms): 173 s on 32 vCPUs (AMD EPYC).", "single points of a molecule in VASP, in rev-vdW-DF2, optB88-vdW, BEEF-vdW (14 atoms): 214 s on 32 vCPUs (AMD EPYC).", "single points of a molecule in VASP, in r²SCAN+rVV10 (14 atoms): 139 s on 32 vCPUs (AMD EPYC).", "search over packings with the learned potential PET-MAD-S and D3, 6 runs (56 to 64 atoms): 230 to 369 s each on 32 vCPUs (AMD EPYC, Intel Xeon).", "rev-vdW-DF2 relaxation in VASP, with the learned potential PET-MAD-S choosing the steps, 4 runs (64 atoms): 754 to 1,383 s each on 32 vCPUs (AMD EPYC).", "rev-vdW-DF2 relaxation in VASP, with the learned potential PET-MAD-S choosing the steps, 6 runs (36 to 50 atoms): 507 to 1,990 s each on 16 vCPUs (AMD EPYC, Intel Xeon).", "single points in VASP, in rev-vdW-DF2, optB88-vdW, BEEF-vdW (64 atoms): 552 s on 32 vCPUs (AMD EPYC).", "single points in VASP, in r²SCAN+rVV10, 3 runs (36 to 64 atoms): 484 to 1,269 s each on 32 vCPUs (AMD EPYC, Intel Xeon).", "single points in VASP, in rev-vdW-DF2, with spin (64 atoms): 313 s on 32 vCPUs (Intel Xeon).", "single points in VASP, in rev-vdW-DF2, optB88-vdW, BEEF-vdW, 2 runs (36 to 50 atoms): 701 to 724 s each on 16 vCPUs (AMD EPYC).", "search over packings with the learned potential PET-MAD-S and D3, 6 runs (46 to 50 atoms): 215 to 359 s each on 16 vCPUs (AMD EPYC, Intel Xeon).", "single points in VASP, in rev-vdW-DF2, with spin (50 atoms): 421 s on 16 vCPUs (Intel Xeon)."]}